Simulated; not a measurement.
{"property": "how strain changes a point defect's energies", "host": "polar orthorhombic HfO2", "formula": "HfO2", "defect": "Si on a site of Hf paired with an interstitial H", "symbol": "Si_Hf–H_i", "method": "Plane-wave PAW DFT, in a supercell of 144 sites with one k-point away from Γ, Gaussian smearing of 0.01 eV and no symmetry, at 0 K and without vibrations, dispersion or spin–orbit coupling. Each charge starts from its own lowest site, structure and spin, which a search of many sites, rebonded shapes and random moves had found in r²SCAN and HSE06, without strain and with an older build. HSE06 relaxed the atoms to 0.005 eV/Å without strain, and to 0.01 at each strain of the series. DD-r²SCAN and r²SCAN each moved the atoms again, without strain. Each method has its own lattice and elastic constants, and its cutoff's middle is 510 eV in HSE06, 570 eV in DD-r²SCAN and 570 eV in r²SCAN. DD-r²SCAN is a dielectric-dependent global hybrid on r²SCAN, whose 21.2% of exact exchange is the inverse of r²SCAN's optical permittivity. Each relaxed cell was searched for lower electronic states. A strained one starts from the unstrained structure and magnetic order, so another form may come lower under strain. Dipoles come from the stress less the perfect supercell's, averaged over the defect's own symmetry. Charged formation energies have Kumagai and Oba's correction, with r²SCAN's static permittivity and its slope in the strain. Their dipoles take the band edge's own slope, in place of the program's estimated offset.", "known_error": "Against measurements, and as a share of their mean size, HSE06 missed the volumes of 12 dopants in Si, Ge, GaAs and diamond by 20% on average, the pressure shifts of 16 levels in Si, Ge, GaAs and InP by 19%, and the traceless dipoles of 6 defects in Si and diamond by 26%, with every clear sign right. Most of those levels' shifts are largely the band's own. No other host was checked, and so no oxide or nitride.", "definitions": "Strain and stress are positive in tension. The conventional cell's a lies along x and its b in the plane of x and y, and tensors are listed as xx, yy, zz, yz, xz and xy. The elastic dipole is minus the formation energy's slope in the strain, with the atoms' chemical potentials fixed. The relaxation volume is that energy's slope in the pressure, where 1 Å³ is 6.24 meV/GPa. It's the crystal's change of volume at a fixed number of sites. An atom's listed neighbours are only its nearest, and may leave out bonds that are over about a tenth longer. A charged defect's values depend on where its electrons go, and have the Fermi level tied to the valence band's top unless they name the conduction band. Where a strain splits either edge, dipoles and slopes take its mean, while the series takes the highest valence state and the lowest conduction one. Under biaxial strain the crystal is a film on the named plane with a free face, and under uniaxial stress a bar along the named direction with free sides, both by linear elasticity. The values hold only for the printed form and its copies under the host's symmetry. Any form on an unlike site or along an unlike bond wasn't strained, though it can lie close in energy and have slopes of the other sign.", "notes": [], "host_crystal": {"space_group": "Pca2_1", "a_b_c_Å": {"HSE06": [5.245, 5.034, 5.061], "DD-r²SCAN": [5.226, 5.017, 5.043], "r²SCAN": [5.246, 5.03, 5.059]}, "volume_per_atom_Å3": {"HSE06": 11.14, "DD-r²SCAN": 11.02, "r²SCAN": 11.12}, "bulk_modulus_GPa": {"HSE06": 222, "DD-r²SCAN": 235, "r²SCAN": 223}, "elastic_constants_in_HSE06_GPa": {"C11": 384, "C12": 146, "C13": 108, "C22": 425, "C23": 134, "C33": 416, "C44": 100, "C55": 93, "C66": 137}, "band_gap_eV": {"HSE06": 6.09, "DD-r²SCAN": 6.9, "r²SCAN": 4.94}, "gap_under_pressure_meV_per_GPa": {"HSE06": 8.8, "DD-r²SCAN": 11.3, "r²SCAN": 11.1}, "dipole_to_add_per_unit_charge_for_the_conduction_band_in_HSE06_eV": [-0.1, 2.9, 3.4, 0.0, 0.0, 0.0]}, "states": [{"charge": 1, "net_spin_μB": 0, "structure_in_HSE06": {"point_group_within_0.1_Å": "1", "in_words": "One Si has 6 O at 1.77 to 1.86 Å and 1 H at 2.15 Å, and lies 0.48 Å from a site of Hf, which in the perfect crystal has 7 neighbours at a mean 2.15 Å. One H lies between the sites, with 1 O at 0.98 Å. One O has 1 H at 0.98 Å, 1 Si at 1.82 Å and 2 Hf at 2.56 to 2.60 Å, and lies 0.59 Å from a site of O, which in the perfect crystal has 3 neighbours at a mean 2.10 Å. The host's other largest moves are O by 0.42 Å, O by 0.34 Å and O by 0.33 Å.", "nearest_atoms_Å": ["Si -0.95 0.55 0.65", "O 0.15 -0.60 -0.22", "H 0.82 0.07 -0.46", "O 1.25 1.67 -1.07", "O -1.12 -0.44 2.12", "O -1.92 1.76 1.61", "O -2.32 -0.37 -0.12", "O 0.48 1.48 1.37", "O -1.39 1.69 -0.74", "Hf -0.26 -2.16 -2.21", "Hf 2.14 -2.14 0.46"]}, "Bader_charges_and_volumes_in_HSE06": "Si +3.29 e and 2.8 Å³; H +0.61 e and 1.2 Å³; O -1.45 e and 12.9 Å³; the perfect host's Hf +2.78 e and 9.7 Å³; the perfect host's O -1.39 e and 11.9 Å³", "elastic_dipole_eV": {"HSE06": [8.3, -11.2, -3.9, -4.6, -5.9, -1.1], "DD-r²SCAN": [7.1, -11.8, -4.5, -4.8, -6.4, -0.9], "r²SCAN": [7.6, -10.7, -4.1, -4.5, -6.1, -0.7]}, "relaxation_volume_Å3": {"HSE06": -1.1, "DD-r²SCAN": -1.8, "r²SCAN": -1.3}, "relaxation_volume_with_the_Fermi_level_at_the_conduction_band_Å3": {"HSE06": 0.3, "DD-r²SCAN": 0.1, "r²SCAN": 0.5}, "slopes_of_the_formation_energy": {"meV_per_%_of_biaxial_strain": {"(0 0 1)": {"HSE06": 7, "DD-r²SCAN": 20, "r²SCAN": 7}}, "meV_per_%_of_strain_under_uniaxial_stress": {"[1 0 0]": {"HSE06": -122, "DD-r²SCAN": -115, "r²SCAN": -116}}}}, {"charge": -1, "net_spin_μB": 0, "structure_in_HSE06": {"point_group_within_0.1_Å": "1", "in_words": "One Si has 1 H at 1.40 Å and 3 O at 1.64 to 1.66 Å, and lies 0.76 Å from a site of Hf, which in the perfect crystal has 7 neighbours at a mean 2.15 Å. One H has 1 Si at 1.40 Å, and lies 0.66 Å from a site of Hf, which in the perfect crystal has 7 neighbours at a mean 2.15 Å. The host's other largest moves are O by 0.40 Å and O by 0.33 Å.", "nearest_atoms_Å": ["Si 0.22 0.65 0.16", "H -0.22 -0.65 -0.16", "O -0.80 1.74 -0.51", "O 1.67 0.95 -0.57", "O 0.48 1.00 1.76", "O -1.81 -1.26 -1.33", "O 1.26 -1.68 -1.36"]}, "Bader_charges_and_volumes_in_HSE06": "Si +3.16 e and 3.3 Å³; H -0.66 e and 6.3 Å³", "elastic_dipole_eV": {"HSE06": [8.8, 13.8, 9.3, 0.2, 0.4, 0.1], "DD-r²SCAN": [9.4, 14.1, 9.6, 0.2, 0.4, 0.1], "r²SCAN": [8.9, 13.5, 9.3, 0.1, 0.3, 0.1]}, "relaxation_volume_Å3": {"HSE06": 7.5, "DD-r²SCAN": 7.4, "r²SCAN": 7.5}, "relaxation_volume_with_the_Fermi_level_at_the_conduction_band_Å3": {"HSE06": 6.1, "DD-r²SCAN": 5.6, "r²SCAN": 5.7}, "slopes_of_the_formation_energy": {"meV_per_%_of_biaxial_strain": {"(0 0 1)": {"HSE06": -172, "DD-r²SCAN": -177, "r²SCAN": -169}}, "meV_per_%_of_strain_under_uniaxial_stress": {"[1 0 0]": {"HSE06": -32, "DD-r²SCAN": -34, "r²SCAN": -33}}}}], "levels": [{"transition": "(+1/-1)", "above_the_valence_band_eV": {"HSE06": 3.66, "DD-r²SCAN": 4.06, "r²SCAN": 2.82}, "growth_of_its_distance_from_the_valence_band_meV_per_GPa": {"HSE06": 27, "DD-r²SCAN": 29, "r²SCAN": 27}, "growth_of_its_distance_from_the_conduction_band_meV_per_GPa": {"HSE06": -18, "DD-r²SCAN": -17, "r²SCAN": -16}}], "agreement_of_the_methods": "Each of the defect's volumes and slopes has 3 methods. Of the 9 that aren't close to zero, they agree on every sign, and their range is a median 8% of the largest size. They agree on the order of the charges' volumes.", "series_in_HSE06": {"hydrostatic_pressure": {"volume_change_%": [-1.5, 0.0, 1.5], "pressure_GPa": [3.48, 0.0, -3.15], "band_gap_eV": [6.121, 6.085, 6.062], "charge_+1": {"change_in_formation_energy_meV": [-34, 0, 4], "the_same_at_the_conduction_band_meV": [2, 0, -19], "mean_distance_from_Si_to_its_6_nearest_O_Å": [1.82, 1.824, 1.826], "mean_distance_from_H_to_its_1_nearest_O_Å": [0.978, 0.976, 0.973]}, "charge_-1": {"change_in_formation_energy_meV": [156, 0, -155], "mean_distance_from_Si_to_its_1_nearest_H_Å": [1.397, 1.402, 1.406], "mean_distance_from_H_to_its_1_nearest_Si_Å": [1.397, 1.402, 1.406]}, "(+1/-1)_above_the_valence_band_eV": [3.755, 3.66, 3.58]}, "biaxial_strain_on_(0 0 1)": {"strain_%": [-2.0, -1.0, 0.0, 1.0, 2.0], "stress_GPa": [-10.51, -5.04, 0.0, 4.52, 8.34], "volume_change_per_unit_strain": 1.42, "band_gap_eV": [6.093, 6.098, 6.085, 6.081, 6.102], "rise_of_the_valence_top_beyond_its_mean_slope_meV": [17, -2, 0, -3, -18], "charge_+1": {"change_in_formation_energy_meV": [-85, -31, 0, -25, -117], "the_same_at_the_conduction_band_meV": [-77, -18, 0, -30, -100], "mean_distance_from_Si_to_its_6_nearest_O_Å": [1.82, 1.822, 1.824, 1.824, 1.825], "mean_distance_from_H_to_its_1_nearest_O_Å": [0.986, 0.981, 0.976, 0.971, 0.968]}, "charge_-1": {"change_in_formation_energy_meV": [268, 160, 0, -181, -373], "mean_distance_from_Si_to_its_1_nearest_H_Å": [1.392, 1.397, 1.402, 1.407, 1.413], "mean_distance_from_H_to_its_1_nearest_Si_Å": [1.392, 1.397, 1.402, 1.407, 1.413]}, "(+1/-1)_above_the_valence_band_eV": [3.837, 3.756, 3.66, 3.582, 3.532]}, "uniaxial_stress_along_[1 0 0]": {"strain_%": [-1.0, 0.0, 1.0], "stress_GPa": [-3.36, 0.0, 3.11], "volume_change_per_unit_strain": 0.54, "band_gap_eV": [6.071, 6.085, 6.102], "charge_+1": {"change_in_formation_energy_meV": [111, 0, -137], "the_same_at_the_conduction_band_meV": [96, 0, -120], "mean_distance_from_Si_to_its_6_nearest_O_Å": [1.825, 1.824, 1.822], "mean_distance_from_H_to_its_1_nearest_O_Å": [0.973, 0.976, 0.978]}, "charge_-1": {"change_in_formation_energy_meV": [30, 0, -35], "mean_distance_from_Si_to_its_1_nearest_H_Å": [1.399, 1.402, 1.404], "mean_distance_from_H_to_its_1_nearest_Si_Å": [1.399, 1.402, 1.404]}, "(+1/-1)_above_the_valence_band_eV": [3.62, 3.66, 3.711]}}, "run_times": ["HSE06 relaxation and search for lower states of the perfect supercell, in the DFT code (144 atoms): 43 s on one H200.", "HSE06 relaxation and search for lower states, in the DFT code, 2 runs (145 atoms): 40 to 49 s each on one H200.", "HSE06 relaxations and searches for lower states under strain of the perfect supercell, in the DFT code, 3 runs (144 atoms): 71 to 142 s each on one H200.", "HSE06 relaxations and searches for lower states under strain, in the DFT code, 2 runs (145 atoms): 271 to 330 s each on one H200.", "DD-r²SCAN relaxation and search for lower states of the perfect supercell, in the DFT code (144 atoms): 57 s on one H100.", "DD-r²SCAN relaxation and search for lower states, in the DFT code, 2 runs (145 atoms): 61 to 62 s each on one H200.", "r²SCAN relaxation and search for lower states of the perfect supercell, in the DFT code (144 atoms): 171 s on 16 vCPUs (AMD EPYC).", "r²SCAN relaxation and search for lower states, in the DFT code, 2 runs (145 atoms): 217 to 238 s each on 16 vCPUs (AMD EPYC, Intel Xeon)."]}